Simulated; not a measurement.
{"series": "Wet etching by HF with acetic acid, with 3 further water molecules: M(OH)₂ with two M′H₃ groups, one of which leaves", "what_changes": "the elements M and M′", "about": "These values are gathered from the members' own records, and the series may have further members that aren't given here. A pair of members is compared in the methods that have both. The methods disagree on it if two put it in opposite orders, each by more than any stated margin, and it's otherwise too close to tell if one is within that margin. Signs are counted likewise. A percentage is null where the mean size is within the margin. Agreement between methods doesn't show that they're right.", "quantities": [{"quantity": "the free-energy barrier at 25 °C, in kJ/mol, as the largest rise from the separate reactants, their complex or an intermediate", "methods_and_checks": ["Each cluster is a free molecule, whose name gives the bond that breaks after a dash, or as atoms 1 and 2 of its SMILES, and one step's rate isn't a film's etch rate. The functionals' values are def2-TZVPD single points by PySCF 2.15.1, in SMD water unless another continuum is named, on B3LYP-D4's structures, which a learned potential proposed, and with B3LYP-D4's vibrations. Any CCSD(T) is Psi4 1.11's DLPNO, with MP2's correction to the basis limit and ωB97M-V's solvation. The separate reactants are the cluster alone, and the etchant with its waters, each at 1 mol/L but for water, which is pure. Every method's barrier is along the path whose top is the lowest found by ωB97M-V, though it may start from a minimum beside that path, and every method's highest free energy is on that same path, which needn't be the lowest by the other methods. These calculations missed their check against measurements. ωB97M-V's barriers are 13 kJ/mol (17%) off on average for molecules in water, and order 49 of 53 clearly different pairs rightly, but its differences are about as far off as the measured ones are large. Against films' etch rates it's 27 kJ/mol (30%) off for Si, Ge and their compounds, and 44 (54%) too low for metals' oxides. It orders only 24 of 35 clear pairs of films rightly, and wrongly makes nitride faster than silica in dilute HF, and Ge slower than Si in H₂O₂.", "The etchant's parts start together, and the cost of bringing them together from a dilute bath is left out."], "members": [{"member": "Si(SiH₃)(OH)₂–SiH₃", "note": "Associative. Its zero leaves out the coming together of C₂H₄O₂ and HF from a dilute bath, whose free energy is +5 kJ/mol by ωB97M-V at 1 mol/L, from three waters round each.", "ωB97M-V": 66.8, "PBE0-D3(BJ)": 68.0, "r²SCAN-D4": 61.8, "LC-ωPBE-D3(BJ)": 82.0, "ωB97M-V in C-PCM": 80.4}, {"member": "Si(GeH₃)(OH)₂–GeH₃", "note": "Associative. Its zero leaves out the coming together of C₂H₄O₂ and HF from a dilute bath, whose free energy is +5 kJ/mol by ωB97M-V at 1 mol/L, from three waters round each.", "ωB97M-V": 52.1, "PBE0-D3(BJ)": 54.9, "r²SCAN-D4": 48.2, "LC-ωPBE-D3(BJ)": 71.2, "ωB97M-V in C-PCM": 60.7}, {"member": "Ge(SiH₃)(OH)₂–SiH₃", "note": "Associative. Its zero leaves out the coming together of C₂H₄O₂ and HF from a dilute bath, whose free energy is +5 kJ/mol by ωB97M-V at 1 mol/L, from three waters round each.", "ωB97M-V": 140.1, "PBE0-D3(BJ)": 139.8, "r²SCAN-D4": 131.9, "LC-ωPBE-D3(BJ)": 150.0, "ωB97M-V in C-PCM": 154.0}, {"member": "Ge(GeH₃)(OH)₂–GeH₃", "note": "Associative. Its zero leaves out the coming together of C₂H₄O₂ and HF from a dilute bath, whose free energy is +5 kJ/mol by ωB97M-V at 1 mol/L, from three waters round each.", "ωB97M-V": 126.9, "PBE0-D3(BJ)": 128.6, "r²SCAN-D4": 123.2, "LC-ωPBE-D3(BJ)": 143.1, "ωB97M-V in C-PCM": 144.8}], "agreement": {"margin": 4.0, "all methods": {"on_each_member's_sign": {"agree": 4, "disagree": 0}, "on_each_pair's_order": {"agree": 6, "disagree": 0}}, "PBE0-D3(BJ) against ωB97M-V": {"on_each_member's_sign": {"agree": 4, "disagree": 0}, "on_each_pair's_order": {"agree": 6, "disagree": 0}, "mean_difference": 1.35, "mean_absolute_difference_as_percent_of_the_mean_size": 1.6, "mean_absolute_difference_in_changes_between_members_as_percent_of_their_mean_size": 3.0}, "r²SCAN-D4 against ωB97M-V": {"on_each_member's_sign": {"agree": 4, "disagree": 0}, "on_each_pair's_order": {"agree": 6, "disagree": 0}, "mean_difference": -5.2, "mean_absolute_difference_as_percent_of_the_mean_size": 5.4, "mean_absolute_difference_in_changes_between_members_as_percent_of_their_mean_size": 4.5}, "LC-ωPBE-D3(BJ) against ωB97M-V": {"on_each_member's_sign": {"agree": 4, "disagree": 0}, "on_each_pair's_order": {"agree": 6, "disagree": 0}, "mean_difference": 15.1, "mean_absolute_difference_as_percent_of_the_mean_size": 15.7, "mean_absolute_difference_in_changes_between_members_as_percent_of_their_mean_size": 8.8}, "ωB97M-V in C-PCM against ωB97M-V": {"on_each_member's_sign": {"agree": 4, "disagree": 0}, "on_each_pair's_order": {"agree": 6, "disagree": 0}, "mean_difference": 13.5, "mean_absolute_difference_as_percent_of_the_mean_size": 14.0, "mean_absolute_difference_in_changes_between_members_as_percent_of_their_mean_size": 8.7}}}, {"quantity": "the path's highest free energy above the separate reactants at 25 °C, in kJ/mol", "methods_and_checks": ["Each cluster is a free molecule, whose name gives the bond that breaks after a dash, or as atoms 1 and 2 of its SMILES, and one step's rate isn't a film's etch rate. The functionals' values are def2-TZVPD single points by PySCF 2.15.1, in SMD water unless another continuum is named, on B3LYP-D4's structures, which a learned potential proposed, and with B3LYP-D4's vibrations. Any CCSD(T) is Psi4 1.11's DLPNO, with MP2's correction to the basis limit and ωB97M-V's solvation. The separate reactants are the cluster alone, and the etchant with its waters, each at 1 mol/L but for water, which is pure. Every method's barrier is along the path whose top is the lowest found by ωB97M-V, though it may start from a minimum beside that path, and every method's highest free energy is on that same path, which needn't be the lowest by the other methods. These calculations missed their check against measurements. ωB97M-V's barriers are 13 kJ/mol (17%) off on average for molecules in water, and order 49 of 53 clearly different pairs rightly, but its differences are about as far off as the measured ones are large. Against films' etch rates it's 27 kJ/mol (30%) off for Si, Ge and their compounds, and 44 (54%) too low for metals' oxides. It orders only 24 of 35 clear pairs of films rightly, and wrongly makes nitride faster than silica in dilute HF, and Ge slower than Si in H₂O₂.", "The etchant's parts start together, and the cost of bringing them together from a dilute bath is left out."], "members": [{"member": "Si(SiH₃)(OH)₂–SiH₃", "ωB97M-V": 66.8, "PBE0-D3(BJ)": 68.0, "r²SCAN-D4": 61.8, "LC-ωPBE-D3(BJ)": 82.0, "ωB97M-V in C-PCM": 80.4}, {"member": "Si(GeH₃)(OH)₂–GeH₃", "ωB97M-V": 52.1, "PBE0-D3(BJ)": 54.9, "r²SCAN-D4": 48.2, "LC-ωPBE-D3(BJ)": 71.2, "ωB97M-V in C-PCM": 60.7}, {"member": "Ge(SiH₃)(OH)₂–SiH₃", "ωB97M-V": 140.1, "PBE0-D3(BJ)": 139.8, "r²SCAN-D4": 131.9, "LC-ωPBE-D3(BJ)": 150.0, "ωB97M-V in C-PCM": 154.0}, {"member": "Ge(GeH₃)(OH)₂–GeH₃", "ωB97M-V": 126.9, "PBE0-D3(BJ)": 128.6, "r²SCAN-D4": 123.2, "LC-ωPBE-D3(BJ)": 143.1, "ωB97M-V in C-PCM": 144.8}], "agreement": {"margin": 4.0, "all methods": {"on_each_member's_sign": {"agree": 4, "disagree": 0}, "on_each_pair's_order": {"agree": 6, "disagree": 0}}, "PBE0-D3(BJ) against ωB97M-V": {"on_each_member's_sign": {"agree": 4, "disagree": 0}, "on_each_pair's_order": {"agree": 6, "disagree": 0}, "mean_difference": 1.35, "mean_absolute_difference_as_percent_of_the_mean_size": 1.6, "mean_absolute_difference_in_changes_between_members_as_percent_of_their_mean_size": 3.0}, "r²SCAN-D4 against ωB97M-V": {"on_each_member's_sign": {"agree": 4, "disagree": 0}, "on_each_pair's_order": {"agree": 6, "disagree": 0}, "mean_difference": -5.2, "mean_absolute_difference_as_percent_of_the_mean_size": 5.4, "mean_absolute_difference_in_changes_between_members_as_percent_of_their_mean_size": 4.5}, "LC-ωPBE-D3(BJ) against ωB97M-V": {"on_each_member's_sign": {"agree": 4, "disagree": 0}, "on_each_pair's_order": {"agree": 6, "disagree": 0}, "mean_difference": 15.1, "mean_absolute_difference_as_percent_of_the_mean_size": 15.7, "mean_absolute_difference_in_changes_between_members_as_percent_of_their_mean_size": 8.8}, "ωB97M-V in C-PCM against ωB97M-V": {"on_each_member's_sign": {"agree": 4, "disagree": 0}, "on_each_pair's_order": {"agree": 6, "disagree": 0}, "mean_difference": 13.5, "mean_absolute_difference_as_percent_of_the_mean_size": 14.0, "mean_absolute_difference_in_changes_between_members_as_percent_of_their_mean_size": 8.7}}}]}